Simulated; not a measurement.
{"formula": "SrRuSn4", "space_group": "I4/mcm", "property": "orbital make-up of the electronic states", "method": {"name": "r²SCAN, with Löwdin's projections of the states", "program": "our DFT code", "known_error": "In our tests on 61 crystals, our DFT code and VASP agreed within 0.05 eV on a centre and 1 point on a share nine times in ten, but another choice of orbitals often changes a share by 10 to 60% of itself, and typically moves a centre by 0.1 eV, or by 0.3 for an early metal's d and 0.7 for a metal's p."}, "notes": ["Our DFT code projects the states on free atoms' orbitals, made orthogonal by Löwdin's method, and our own script averages over energy, so counts and shares are approximate.", "A shell's centre is the mean energy of the middle 80% of its filled states, over all its element's atoms, and its marks are the means around their 10% and 90% points. Its count includes its share of the bonds, so a formally empty shell has one too.", "Energies are from the Fermi level, and states are counted down to −12 eV, or −17 for Sn 5s and Sn 5p. A shell may have gaps between its marks, so its centre is a mean and needn't be a level. Weight in a distant band can pull a mark far out, and the centre too.", "Densities of states are of both spins, and are converged to about 5%, except beside narrow peaks and in dips. Those at the Fermi level are averaged over about 0.1 eV, so beside a steep edge they take in its tail.", "The rest of the states lies in shells that aren't named, such as most elements' outer s, or in no orbital, as between the atoms. Most metals' empty p shells aren't projected on, so their neighbours' counts and shares take in part of that weight.", "The empty d shell of Sr is projected on for the shares, and not for the counts.", "The d shell of Sr is wide enough to take in part of the neighbours' states, so its weight at the Fermi level can be too high.", "These states are calculated without spin–orbit coupling, which would split Sn 5p."], "structure": {"cell": {"a": 6.771, "c": 14.008}, "sites": [["Sr", "4c", 0, 0, 0], ["Ru", "4a", 0, 0, 0.25], ["Sn", "16l", 0.1584, 0.6584, 0.1652]], "relaxed_in": "r²SCAN", "starting_structure": "a guess, made by putting other elements into another crystal's structure, and relaxing or resizing it with learned potentials"}, "values": {"filled_shells": {"Ru 4d": {"electrons_per_atom": 7.7, "centre_eV": -1.95, "lower_mark_eV": -4.3, "upper_mark_eV": -0.6}, "Sn 5s": {"electrons_per_atom": 1.5, "centre_eV": -6.97, "lower_mark_eV": -10.2, "upper_mark_eV": -2.6}, "Sn 5p": {"electrons_per_atom": 2.6, "centre_eV": -2.86, "lower_mark_eV": -7.7, "upper_mark_eV": -0.8}}, "states_at_the_fermi_level_per_eV_per_atom": 0.34, "mean_states_per_eV_per_atom_in_ranges_from_the_fermi_level": {"−1.5 to 0 eV": 0.69, "−0.3 to 0 eV": 0.41, "0 to 0.3 eV": 0.35, "0 to 1.5 eV": 0.4}, "shares_at_the_fermi_level_percent": {"Sn 5p": 42, "Ru 4d": 32, "Sr 4d": 16, "Sn 5s": 7, "the rest": 3}, "states_at_the_fermi_level_per_eV_per_atom_of_its_element": {"Sr 4d": 0.33, "Ru 4d": 0.66, "Sn 5s": 0.035, "Sn 5p": 0.21}}, "ground_state": {"method": "r²SCAN", "program": "our DFT code", "energy_above_hull_meV_per_atom": 81, "magnetic_order": "none"}, "notes_on_the_results": {"notes": ["Within 1.5 eV of the Fermi level the density of states, per eV and atom and averaged over about 0.1 eV, is highest (1.12) at −1.20 eV. Within 1.5 eV of the Fermi level it is lowest (0.33) at +1.05 eV."]}, "run_times": {"this_property": ["Our DFT code, r²SCAN single point with density of states, 2 runs (12 atoms, 6×6×6 k-mesh, 11×11×11 k-mesh for the density of states): 32 to 47 s each on 16 vCPUs (Intel Xeon).", "Of these, the runs added for the analysis of the shells (methods run: r²SCAN) used 8.5 vCPU-minutes.", "Of these, the runs added for the analysis of the Fermi level (methods run: r²SCAN) used 13 vCPU-minutes.", "A calculation may also rest on runs that weren't added for it."]}}